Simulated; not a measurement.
{"formula": "La2Ti4O11", "space_group": "C2/c", "property": "lattice thermal conductivity", "of": {"temperature_K": 300}, "method": {"name": "the phonons' Boltzmann equation with three-phonon, four-phonon and isotope scattering, and wave-like tunnelling between branches, on forces from r²SCAN", "program": "The DFT code, phono3py 4.13 and FourPhonon 1.3, with our own scripts for the force constants", "known_error": "In our test of r²SCAN near 300 K on 44 crystals that are bonded in three dimensions, it lay typically 13% above single crystals' measured values and 50% above polycrystals', and one in ten was off by a factor of 2."}, "notes": ["The crystal is taken as perfectly ordered, and any mixing of its elements on one kind of site, as in a solid solution, would usually lower the conductivity, and greatly if their masses differ widely.", "The conductivity is a mean over directions, for the perfect lattice as it is at 0 K, whether or not that survives to this temperature.", "The force constants were fitted to the forces in 70 randomly displaced supercells, with Born charges found by perturbation theory with r²SCAN.", "The strongest bonds set the cubic forces' share, which says little of a loosely held atom.", "The carriers' medians are weighted by the heat that each mode carries, and that of the free path needn't be the product of the other two. These medians follow whichever modes still carry the heat, so more scattering can raise them.", "Branches are counted from the lowest at each wavevector.", "The phonons' mesh has 162 wavevectors, and a listed mode's share of the heat is that of all its equivalent wavevectors together. The modes nearest Γ also stand for the longer waves that the mesh misses, so their shares, and those of the lowest frequencies, depend on the mesh.", "Tunnelling between branches is in the conductivity, and is left out of the shares of the heat and of the medians.", "An element's sites are numbered in the order in which the structure lists them.", "Wavevectors q are in the reciprocal axes of the conventional cell.", "The remaining notes are on the crystal's structure and ground state.", "In a wide-gap oxide of Ti, V, Nb, Ta, Mo or W, the gap in r²SCAN is typically 0 to 15% below the measured edge of absorption, by our tests."], "values": {"conductivity_W_per_m_K": 2.7, "conductivity_by_axis_W_per_m_K": {"a": 2.2, "b": 3.0, "c": 2.8}, "principal_conductivities_W_per_m_K": [2.2, 2.9, 3.0], "isotopically_pure_conductivity_W_per_m_K": 2.7, "conductivity_in_100_nm_grains_W_per_m_K": 2.1, "conductivity_by_axis_within_one_100_nm_grain_W_per_m_K": {"a": 1.7, "b": 2.5, "c": 2.3}, "frequency_below_which_heat_is_carried_in_100_nm_grains_cm-1": {"50%": 63, "90%": 272}, "percent_of_heat_by_the_lowest_three_branches_in_100_nm_grains": 58, "lattice_thermal_diffusivity_mm2_per_s": 1.1, "isochoric_heat_capacity_MJ_per_m3_K": 2.49, "heat_carriers": {"median_free_path_nm": 22, "median_speed_km_per_s": 3.2, "median_lifetime_ps": 7.6, "percent_of_heat_capacity_that_carries_half_the_heat": 0.37}, "frequency_below_which_heat_is_carried_cm-1": {"50%": 52, "90%": 215}, "percent_of_heat_by_frequency_cm-1": {"0 to 50": 41, "50 to 100": 36, "100 to 150": 7, "150 to 200": 4, "200 to 250": 3, "250 to 300": 2, "300 to 350": 2, "over 350": 5}, "percent_of_heat_by_branch": {"1": 21, "2": 33, "3": 15, "4": 3, "5": 4, "6": 1, "7 to 102": 23}, "modes_that_carry_the_most_heat": [{"branch": 2, "at": "q = (0, 0, 1/3)", "equivalent_wavevectors": 2, "frequency_cm-1": 34, "speed_km_per_s": 3.7, "lifetime_ps": 38, "percent_of_heat": 6.6}, {"branch": 3, "at": "q = (0, 1/9, 0)", "equivalent_wavevectors": 2, "frequency_cm-1": 52, "speed_km_per_s": 6.7, "lifetime_ps": 13, "percent_of_heat": 5.3}, {"branch": 3, "at": "q = (1/3, 0, 0)", "equivalent_wavevectors": 2, "frequency_cm-1": 52, "speed_km_per_s": 5.9, "lifetime_ps": 13, "percent_of_heat": 5.1}, {"branch": 2, "at": "q = (1/3, 1/9, 0)", "equivalent_wavevectors": 4, "frequency_cm-1": 41, "speed_km_per_s": 3.3, "lifetime_ps": 22, "percent_of_heat": 4.4}, {"branch": 2, "at": "q = (0, 1/9, 1/3)", "equivalent_wavevectors": 4, "frequency_cm-1": 44, "speed_km_per_s": 3.4, "lifetime_ps": 16, "percent_of_heat": 3.7}, {"branch": 2, "at": "q = (0, 1/9, 0)", "equivalent_wavevectors": 2, "frequency_cm-1": 26, "speed_km_per_s": 3.5, "lifetime_ps": 29, "percent_of_heat": 3.3}, {"branch": 1, "at": "q = (0, 1/9, 1/3)", "equivalent_wavevectors": 4, "frequency_cm-1": 41, "speed_km_per_s": 3.3, "lifetime_ps": 15, "percent_of_heat": 3.3}, {"branch": 2, "at": "q = (1/3, 1/9, −1/3)", "equivalent_wavevectors": 4, "frequency_cm-1": 46, "speed_km_per_s": 3.5, "lifetime_ps": 13, "percent_of_heat": 3.1}], "heat_capacity_weighted_anharmonic_linewidth_percent_of_frequency": 3.4, "cubic_forces_at_classical_thermal_displacements_percent_of_harmonic": 14, "four_phonon_percent_of_heat_carrying_phonons_scattering": 9, "tunnelling_percent_of_conductivity": 26}, "structure": {"cell": {"a": 13.886, "b": 5.088, "c": 12.91, "beta": 109.36}, "sites": [["La", "8f", 0.1979, 0.0058, 0.0965], ["Ti", "8f", 0.0299, 0.4535, 0.9029], ["Ti", "8f", 0.1071, 0.0488, 0.3114], ["O", "4e", 0, 0.3391, 0.25], ["O", "8f", 0.0428, 0.1478, 0.6696], ["O", "8f", 0.0673, 0.3546, 0.0556], ["O", "8f", 0.1352, 0.2721, 0.438], ["O", "8f", 0.155, 0.2368, 0.9042], ["O", "8f", 0.2161, 0.1476, 0.2808]], "relaxed_in": "r²SCAN", "starting_structure": "a guess, made by putting other elements into another crystal's structure, and relaxing or resizing it with learned potentials"}, "ground_state": {"method": "r²SCAN", "program": "dft", "energy_above_hull_meV_per_atom": 0, "magnetic_order": "none"}, "notes_on_the_results": {"notes": ["The direction of the lowest principal value lies 2° from a.", "The conductivity would be 7% higher without four-phonon scattering, and unchanged in the relaxation-time approximation.", "Our own correction for the longest sound waves, which phono3py's mesh samples poorly, gives 16% of the conductivity.", "The grains' walls are taken to scatter every phonon. The conductivity in grains includes 0.70 W/(m K) of tunnelling, which was calculated again with the walls' scattering added to the modes' widths. The values by axis within one grain include tunnelling.", "Tunnelling isn't calculated again for the mean values without four-phonon scattering and with one isotope of each element, but is held at 0.70 W/(m K).", "By the fitted force constants, the lowest optical mode at Γ is 66 cm⁻¹, moving the atoms mostly along b, with 66% of its kinetic energy on La, 18% on Ti and 16% on O; and the lowest mode of the waves that double the cell, at q = (0, 0, 1/2), is 45 cm⁻¹, moving the atoms mostly along b, with 52% of its kinetic energy on La, 26% on Ti (13% on Ti2 and 12% on Ti1) and 23% on O. A mode can be low because its atoms are heavy, so these shares needn't show which atom is held most loosely.", "A separate calculation of its harmonic spectrum, by frozen waves, found no imaginary mode at its own wavevectors."]}, "run_times": {"this_property": ["Drawing of randomly displaced supercells: 4 s on 4 vCPUs (Intel Xeon).", "r²SCAN single point, 74 runs: from 7 s (102 atoms, 2 k-points) to 85 s (170 atoms, 6 k-points) on 16 vCPUs, summing to 31 min.", "r²SCAN DFPT permittivity and Born charges with their ground state (34 atoms, 30 k-points, further k-points of its own for the field's response): 37 s on 16 vCPUs (AMD EPYC).", "phono3py and FourPhonon, phonon Boltzmann transport with three-phonon scattering and randomly sampled four-phonon processes, after a fit of force constants to given forces (34 atoms, 162 three-phonon q-points): 14 min on 16 vCPUs (Intel Xeon).", "Together these used 12 vCPU-hours."]}}